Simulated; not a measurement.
{"property": "ideal tensile strength", "host": "TiSi2", "host_structure": "C40", "load": "tension along [0 0 0 1]", "series": ["Ideal strengths of C40 TiSi2", "The ideal strength of C40 crystals in tension along [0 0 0 1]"], "definition": "The crystal is stretched along [0 0 0 1], which is z, with its atoms and the other five stresses relaxed. The x axis is along [2 -1 -1 0]. The ideal strength is the first peak of the true stress against the engineering strain, along a path that keeps the cell's periodicity and the symmetry that the load leaves. It is an upper bound for a crystal with no defects, and real ones usually fail far below it.", "method": "r²SCAN, PBEsol and RPBE each relaxed the crystal and followed its own path, in VASP 6.6.1 (a patched build), in a cell of 9 atoms with 972 k-points and Methfessel–Paxton smearing of 0.2 eV. All values are from plane waves to 600 eV and the PAW datasets Ti_sv_GW and Si. Stresses were corrected for the basis's Pulay stress. An optimiser of ours relaxed whatever the load's symmetry leaves free, until what was left should change the stress by about 1% or 0.02 GPa, though a point, even the peak, can be some 6% high where the crystal is about to give way. The highest point was then nudged, within that symmetry, and relaxed again more tightly. A fall of under 2% or 0.12 GPa isn't counted as a peak. The peak is the highest calculated point, so its strain can be off by half a step, and its stress can be about 2% low. The runs had no spin, and at the highest stress a start from parallel moments found no lower state. r²SCAN's path was tested near its highest stress, and further back if it was unstable there. The test took the phonons by finite displacements (Phonopy), at the 4 wavevectors of a supercell of 36 atoms with 96 k-points, and long waves in every direction from the elastic constants under that stress. It misses instabilities at other wavevectors, and any that has healed by that strain. Wavevectors are in the conventional cell's reciprocal vectors. A long wave's stiffness isn't given where a phonon at Γ is imaginary. There is no spin–orbit coupling, zero-point motion or temperature.", "known_errors": "On the cases calculated so far, the main method missed its check against published measurements, most of them taken from abstracts or at second hand: the limit in tension should be at least the strength of the best whiskers, nanowires and sheets, and was 2.4 times that at the median of 31 axes. But it was over 10% below in 5, mostly fcc metals along [1 1 0], whose measurements are themselves doubtful. Over all, the order was right in 84% of the pairs whose measurements differ by over 30%. In a sample of cases, a finer k-mesh with less smearing moved most peaks by under 1%, but several metals' by up to 7%. Where a curve pauses, the mesh can also decide whether that pause counts as the first peak, and so change the value severalfold. Single points in a second code, our DFT code, on the same structures gave most peak stresses within 2%, and all over 1 GPa within 6%. A metal's first slope is less certain than its peak. ", "peak_stress_GPa": {"r2SCAN": 35.5, "PBEsol": 36.2, "RPBE": 31.9}, "agreement": "The methods span 4.3 GPa, or 12% of their mean size.", "strain_at_the_peak_percent": {"r2SCAN": 20.0, "PBEsol": 20.0, "RPBE": 20.0}, "how_the_path_ends": {"r2SCAN, PBEsol and RPBE": "The stress passes through a smooth peak."}, "earlier_instability": "In r²SCAN the path becomes unstable at about 11.5% strain and 30.4 GPa, which is 85% of its highest stress, by a soft phonon at Γ. Beyond that the crystal would leave this path. It may fail there, or turn into a less symmetric form that carries more, which wasn't followed.", "peak_stress_over_modulus_under_this_load_r2SCAN": 0.087, "unstrained_crystal": {"space_group": "P6_222 (180)", "conventional_cell_to_which_the_indices_refer": {"r2SCAN": {"a_ang": 4.706, "c_ang": 6.559, "gamma": 120.0}, "PBEsol": {"a_ang": 4.687, "c_ang": 6.544, "gamma": 120.0}, "RPBE": {"a_ang": 4.756, "c_ang": 6.626, "gamma": 120.0}}, "modulus_under_this_load_from_the_elastic_constants_r2SCAN_GPa": 406, "the_same_from_a_parabola_through_the_path's_first_three_points_r2SCAN_GPa": 405, "structure_r2SCAN": {"cell_ang": [[4.706, 0.0, 0.0], [-2.353, 4.076, 0.0], [0.0, 0.0, 6.559]], "atoms_ang": ["Ti 2.353 0.000 3.280", "Ti -1.177 2.038 1.093", "Ti 1.177 2.038 5.466", "Si 0.000 1.317 3.280", "Si 1.213 3.418 1.093", "Si -1.213 3.418 5.466", "Si 2.353 2.759 3.280", "Si 1.140 0.658 1.093", "Si 3.566 0.658 5.466"]}}, "path_r2SCAN": {"columns": ["strain_percent", "stress_GPa", "energy_meV_per_atom", "volume_change_percent", "strain_along_x_percent", "strain_along_y_percent", "the_Si–Si_bond_that_stretches_most_ang"], "rows": ["0.0 | 0.0 | 0.0 | 0.0 | 0.0 | 0.0 | 2.552", "1.0 | 3.93 | 1.7 | 0.8 | -0.1 | -0.1 | 2.57", "2.5 | 9.39 | 10.5 | 2.0 | -0.2 | -0.2 | 2.598", "5.0 | 17.2 | 39.7 | 4.1 | -0.4 | -0.4 | 2.645", "7.5 | 23.5 | 84.0 | 6.3 | -0.5 | -0.5 | 2.692", "10.0 | 28.2 | 140.1 | 8.5 | -0.7 | -0.7 | 2.739", "12.5 | 31.7 | 204.8 | 10.7 | -0.8 | -0.8 | 2.787", "15.0 | 34.1 | 275.7 | 12.9 | -0.9 | -0.9 | 2.834", "17.5 | 35.3 | 350.3 | 15.1 | -1.0 | -1.0 | 2.882", "20.0 | 35.5 | 426.1 | 16.9 | -1.3 | -1.3 | 2.931", "22.5 | 35.0 | 501.2 | 18.8 | -1.5 | -1.5 | 2.978", "25.0 | 33.6 | 573.9 | 20.6 | -1.8 | -1.8 | 3.027"]}, "tests_of_stability_r2SCAN": {"columns": ["strain_percent", "lowest_phonon", "stiffness_of_the_softest_long_wave_GPa"], "rows": ["10.0 | 2.46 THz at Γ | 65.0", "12.5 | 1.95i THz at Γ | –", "15.0 | 3.76i THz at q = (0, 0.5, 0) | –", "17.5 | 5.03i THz at q = (0, 0.5, 0) | –"]}, "path_PBEsol_strain_percent_and_stress_GPa": "0.0 0.0; 1.0 3.92; 2.5 9.37; 5.0 17.2; 7.5 23.5; 10.0 28.4; 12.5 32.1; 15.0 34.5; 17.5 35.9; 20.0 36.2; 22.5 35.7; 25.0 34.1", "path_RPBE_strain_percent_and_stress_GPa": "0.0 -0.01; 1.0 3.53; 2.5 8.42; 5.0 15.4; 7.5 21.0; 10.0 25.3; 12.5 28.5; 15.0 30.6; 17.5 31.7; 20.0 31.9; 22.5 31.4; 25.0 30.0", "at_the_highest_stress_r2SCAN": {"space_group": "P6_222 (180)", "stresses_xx_yy_zz_yz_xz_xy_GPa_tension_positive": [-0.04, -0.04, 35.5, 0.0, 0.0, 0.0], "bonds_in_the_cell_with_their_lengths_unstrained_and_here_ang": ["6 Si–Si: 2.55 to 2.93", "12 Ti–Si: 2.59 to 2.95", "3 Si–Si: 2.63 to 2.61", "6 Ti–Si: 2.76 to 2.72", "6 Si–Si: 2.76 to 2.72", "12 Ti–Si: 2.70 to 2.66"], "structure": {"cell_ang": [[4.646, 0.0, 0.0], [-2.323, 4.023, 0.0], [0.0, 0.0, 7.871]], "atoms_ang": ["Ti 2.323 0.000 3.935", "Ti -1.161 2.012 1.312", "Ti 1.161 2.012 6.559", "Si 0.000 1.306 3.935", "Si 1.192 3.370 1.312", "Si -1.192 3.370 6.559", "Si 2.323 2.717 3.935", "Si 1.131 0.653 1.312", "Si 3.515 0.653 6.559"]}}, "run_times": ["r²SCAN relaxation of the crystal, in VASP (9 atoms): 406 s on 32 vCPUs (Intel Xeon).", "r²SCAN relaxations along the path, in VASP (9 atoms): 955 s on 32 vCPUs (AMD EPYC).", "r²SCAN single point at the peak, and a trial of moments, in VASP (9 atoms): 259 s on 32 vCPUs (Intel Xeon).", "r²SCAN phonons and stiffness of the unstrained crystal, in VASP (36 atoms): 4,955 s on 32 vCPUs (AMD EPYC).", "r²SCAN phonons and stiffness of the strained crystal, in VASP, 4 runs (36 atoms): 5,584 to 8,865 s each on 32 vCPUs (AMD EPYC, Intel Xeon).", "PBEsol relaxation of the crystal, in VASP (9 atoms): 133 s on 32 vCPUs (AMD EPYC).", "PBEsol relaxations along the path, in VASP (9 atoms): 664 s on 32 vCPUs (AMD EPYC).", "RPBE relaxation of the crystal, in VASP (9 atoms): 125 s on 32 vCPUs (AMD EPYC).", "RPBE relaxations along the path, in VASP (9 atoms): 491 s on 32 vCPUs (AMD EPYC)."]}